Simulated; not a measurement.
{"series": "Diffusion of Mg along the Σ13 (510)[001] symmetric tilt boundary of metals", "what_changes": "the host", "about": "These values are gathered from the members' own records, and the series may have further members that aren't given here. A pair of members is compared in the methods that have both. The methods disagree on it if two put it in opposite orders, each by more than any stated margin, and it's otherwise too close to tell if one is within that margin. Signs are counted likewise. A percentage is null where the mean size is within the margin. Agreement between methods doesn't show that they're right.", "quantities": [{"quantity": "activation energy in the easiest direction, in eV", "methods_and_checks": ["r²SCAN forms and saddles in the DFT code, from a learned potential's search, with the other methods as single points on those structures, scaled to their own lattices. They're at 0 K, with one defect in a small periodic cell. Each activation energy counts from the lowest state in its own cell, so a boundary that binds the mover can have a higher one than the crystal and still carry more. H, B, C, N and O were made to travel only as interstitials. This sort missed its lab check, of activation energies in metals. Differences between guests in one metal were off by 0.41 eV, or 148% of their measured size. Differences between metals' self-diffusion were off by 0.50 eV, or 54% of their measured size. Most guests' measurements are of the triple product, which includes segregation, and were compared with the route's top over the guest in the perfect crystal. The median of three of our higher-energy boundaries stood for a polycrystal. Each was taken in its easiest direction, though a real polycrystal needs the harder ones too."], "members": [{"member": "Al (fcc)", "note": "For Mg as an interstitial, or on a site beside an interstitial Al atom, at the boundary: its highest hop along [001] moves 6 atoms at once, by 10.8 Å in all, in a cell only 10.2 Å wide, so its barrier may depend on that width.", "r²SCAN": 1.01, "PBEsol": 0.85, "RPBE": 0.83}, {"member": "Mo (bcc)", "r²SCAN": 3.14, "PBEsol": 3.05, "RPBE": 2.91}], "agreement": {"margin": 0.05, "all methods": {"on_each_member's_sign": {"agree": 2, "disagree": 0}, "on_each_pair's_order": {"agree": 1, "disagree": 0}}, "PBEsol against r²SCAN": {"on_each_member's_sign": {"agree": 2, "disagree": 0}, "on_each_pair's_order": {"agree": 1, "disagree": 0}, "mean_difference": -0.125, "mean_absolute_difference_as_percent_of_the_mean_size": 6.0, "mean_absolute_difference_in_changes_between_members_as_percent_of_their_mean_size": 3.3}, "RPBE against r²SCAN": {"on_each_member's_sign": {"agree": 2, "disagree": 0}, "on_each_pair's_order": {"agree": 1, "disagree": 0}, "mean_difference": -0.205, "mean_absolute_difference_as_percent_of_the_mean_size": 9.9, "mean_absolute_difference_in_changes_between_members_as_percent_of_their_mean_size": 2.3}}}, {"quantity": "segregation energy of the lowest state, in eV (negative where it's bound)", "methods_and_checks": ["r²SCAN forms and saddles in the DFT code, from a learned potential's search, with the other methods as single points on those structures, scaled to their own lattices. They're at 0 K, with one defect in a small periodic cell. Each activation energy counts from the lowest state in its own cell, so a boundary that binds the mover can have a higher one than the crystal and still carry more. H, B, C, N and O were made to travel only as interstitials. This sort missed its lab check, of activation energies in metals. Differences between guests in one metal were off by 0.41 eV, or 148% of their measured size. Differences between metals' self-diffusion were off by 0.50 eV, or 54% of their measured size. Most guests' measurements are of the triple product, which includes segregation, and were compared with the route's top over the guest in the perfect crystal. The median of three of our higher-energy boundaries stood for a polycrystal. Each was taken in its easiest direction, though a real polycrystal needs the harder ones too."], "members": [{"member": "Al (fcc)", "note": "For Mg as an interstitial, or on a site beside an interstitial Al atom, at the boundary: its highest hop along [001] moves 6 atoms at once, by 10.8 Å in all, in a cell only 10.2 Å wide, so its barrier may depend on that width.", "r²SCAN": -0.63, "PBEsol": -0.55, "RPBE": -0.54}, {"member": "Mo (bcc)", "r²SCAN": -0.8, "PBEsol": -0.77, "RPBE": -0.79}], "agreement": {"margin": 0.05, "all methods": {"on_each_member's_sign": {"agree": 2, "disagree": 0}, "on_each_pair's_order": {"agree": 1, "disagree": 0}}, "PBEsol against r²SCAN": {"on_each_member's_sign": {"agree": 2, "disagree": 0}, "on_each_pair's_order": {"agree": 1, "disagree": 0}, "mean_difference": 0.055, "mean_absolute_difference_as_percent_of_the_mean_size": 7.7, "mean_absolute_difference_in_changes_between_members_as_percent_of_their_mean_size": 29.4}, "RPBE against r²SCAN": {"on_each_member's_sign": {"agree": 2, "disagree": 0}, "on_each_pair's_order": {"agree": 1, "disagree": 0}, "mean_difference": 0.05, "mean_absolute_difference_as_percent_of_the_mean_size": 7.0, "mean_absolute_difference_in_changes_between_members_as_percent_of_their_mean_size": 47.1}}}, {"quantity": "activation energy in the easiest direction less the perfect crystal's, in eV", "methods_and_checks": ["r²SCAN forms and saddles in the DFT code, from a learned potential's search, with the other methods as single points on those structures, scaled to their own lattices. They're at 0 K, with one defect in a small periodic cell. Each activation energy counts from the lowest state in its own cell, so a boundary that binds the mover can have a higher one than the crystal and still carry more. H, B, C, N and O were made to travel only as interstitials. This sort missed its lab check, of activation energies in metals. Differences between guests in one metal were off by 0.41 eV, or 148% of their measured size. Differences between metals' self-diffusion were off by 0.50 eV, or 54% of their measured size. Most guests' measurements are of the triple product, which includes segregation, and were compared with the route's top over the guest in the perfect crystal. The median of three of our higher-energy boundaries stood for a polycrystal. Each was taken in its easiest direction, though a real polycrystal needs the harder ones too."], "members": [{"member": "Al (fcc)", "note": "For Mg as an interstitial, or on a site beside an interstitial Al atom, at the boundary: its highest hop along [001] moves 6 atoms at once, by 10.8 Å in all, in a cell only 10.2 Å wide, so its barrier may depend on that width.", "r²SCAN": -0.44, "PBEsol": -0.47, "RPBE": -0.35}, {"member": "Mo (bcc)", "r²SCAN": -1.18, "PBEsol": -1.1, "RPBE": -0.95}], "agreement": {"margin": 0.05, "all methods": {"on_each_member's_sign": {"agree": 2, "disagree": 0}, "on_each_pair's_order": {"agree": 1, "disagree": 0}}, "PBEsol against r²SCAN": {"on_each_member's_sign": {"agree": 2, "disagree": 0}, "on_each_pair's_order": {"agree": 1, "disagree": 0}, "mean_difference": 0.025, "mean_absolute_difference_as_percent_of_the_mean_size": 6.8, "mean_absolute_difference_in_changes_between_members_as_percent_of_their_mean_size": 14.9}, "RPBE against r²SCAN": {"on_each_member's_sign": {"agree": 2, "disagree": 0}, "on_each_pair's_order": {"agree": 1, "disagree": 0}, "mean_difference": 0.16, "mean_absolute_difference_as_percent_of_the_mean_size": 19.8, "mean_absolute_difference_in_changes_between_members_as_percent_of_their_mean_size": 18.9}}}, {"quantity": "activation energy of that mover's dilute flux in the easiest direction less the perfect crystal's, in eV (with the segregation energy counted)", "methods_and_checks": ["r²SCAN forms and saddles in the DFT code, from a learned potential's search, with the other methods as single points on those structures, scaled to their own lattices. They're at 0 K, with one defect in a small periodic cell. Each activation energy counts from the lowest state in its own cell, so a boundary that binds the mover can have a higher one than the crystal and still carry more. H, B, C, N and O were made to travel only as interstitials. This sort missed its lab check, of activation energies in metals. Differences between guests in one metal were off by 0.41 eV, or 148% of their measured size. Differences between metals' self-diffusion were off by 0.50 eV, or 54% of their measured size. Most guests' measurements are of the triple product, which includes segregation, and were compared with the route's top over the guest in the perfect crystal. The median of three of our higher-energy boundaries stood for a polycrystal. Each was taken in its easiest direction, though a real polycrystal needs the harder ones too."], "members": [{"member": "Al (fcc)", "note": "For Mg as an interstitial, or on a site beside an interstitial Al atom, at the boundary: its highest hop along [001] moves 6 atoms at once, by 10.8 Å in all, in a cell only 10.2 Å wide, so its barrier may depend on that width.", "r²SCAN": -1.07, "PBEsol": -1.02, "RPBE": -0.89}, {"member": "Mo (bcc)", "r²SCAN": -1.98, "PBEsol": -1.87, "RPBE": -1.74}], "agreement": {"margin": 0.05, "all methods": {"on_each_member's_sign": {"agree": 2, "disagree": 0}, "on_each_pair's_order": {"agree": 1, "disagree": 0}}, "PBEsol against r²SCAN": {"on_each_member's_sign": {"agree": 2, "disagree": 0}, "on_each_pair's_order": {"agree": 1, "disagree": 0}, "mean_difference": 0.08, "mean_absolute_difference_as_percent_of_the_mean_size": 5.2, "mean_absolute_difference_in_changes_between_members_as_percent_of_their_mean_size": 6.6}, "RPBE against r²SCAN": {"on_each_member's_sign": {"agree": 2, "disagree": 0}, "on_each_pair's_order": {"agree": 1, "disagree": 0}, "mean_difference": 0.21, "mean_absolute_difference_as_percent_of_the_mean_size": 13.8, "mean_absolute_difference_in_changes_between_members_as_percent_of_their_mean_size": 6.6}}}]}